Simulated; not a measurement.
{"material": "Pm-3m NbRh₃(111) on P4₂/mnm TiO₂(101)", "family": "metals on semiconductors and insulators", "design": {"substrate": "TiO2", "film": "NbRh3", "fit": 1}, "method": "One abrupt interface between two stoichiometric slabs in vacuum, at 0 K, with the film strained to the substrate. Indices are on the axes of each space group's standard setting. Each crystal was relaxed beforehand in r²SCAN+rVV10 in VASP. The learned potential PET-MAD ranked its faces and endings, and with D3 chose the arrangement, and but for magnetic metals and some other magnets set the film's thinning and inner displacements and each slab's far face, which DFT holds as they are. r²SCAN+rVV10 in our DFT code (PAW, 480 eV, dipole correction) relaxed up to 6 Å on each side of the interface, and the same atoms of each slab alone, for up to three pairs of endings. The values are those of the pair with the highest work of separation less the cost of its two cuts, which is the potential's less what the bare slabs gain in DFT. Band edges are those of the unstrained bulk crystals in HSE06, plus any spin–orbit shift from r²SCAN in VASP, lined up by the atoms' potentials in each slab's middle, and followed to the interface along any field there.", "check_against_measurements": {"summary": "The barriers were compared with published measurements on 249 pairs, whatever face was measured and with a pair's two barriers related by its measured gap, and were 0.45 eV off for electrons and 0.53 for holes (root mean square), with the largest misses on wide gaps. Their differences between two substrates under one metal beat predicting none, though for electrons only narrowly without the gaps of over 5 eV, but those between two metals on one substrate didn't: they were 0.44 eV off against 0.38, though 70% of those measured at 0.2 eV or more had the right sign. The works were compared with those of 62 pairs, mostly from liquid drops on ceramics or glass and then raised by 28% (the median by which the solid metals' calculated surface energies exceed their liquids' measured surface tensions), and were 0.76 J/m² too high on average, most of all on nitrides, SiC and diamond, and their differences were worse than predicting none (1.04 against 0.54 J/m²). The dipole is unchecked. Where two metals' barriers were calculated to differ by 0.65 eV or more, the measured difference was typically a third of that, so a ranking of metals is the calculation's, and may not hold in real contacts. The 25 electron barriers that were calculated at 0.6 eV or less, with 1.5 eV or more for holes, were 0.5 eV too low on average. About a fifth of the library was added after this comparison: most of its magnets, ordered alloys and semimetals, every crystal of over 24 atoms, and those with Pr, Nd or a noble gas. Eleven electron barriers with those metals, seven of them Cr's, were then 0.77 eV off, or 0.43 without Cr on BN, which was 2.2 eV too low. Three more were stopped unfinished.", "properties": {"electron barrier": {"bar": "missed, with an error in a change of substrate of 0.63 eV, against a bar of 0.40 and 1.31 for predicting no change", "least_change_taken_as_resolved": "0.65 eV"}, "hole barrier": {"bar": "missed, with an error in a change of substrate of 0.80 eV, against a bar of 0.40 and 1.71 for predicting no change", "least_change_taken_as_resolved": "0.8 eV"}}, "failed": {"a barrier's change between two metals on one substrate": "an error of 0.44 eV, against a bar of 0.40 and 0.38 for predicting no change", "work of separation": "an error in a change of 1.04 J/m², against a bar of 0.45 and 0.54 for predicting no change"}}, "known_limit": "Against measurements of liquid metals on crystals with a gap, this method's works of separation did worse than predicting no change. They are those of ideal, clean faces, and can be many times the measured ones, above all on diamond, SiC and nitrides.", "warnings": ["Nothing tests how far the two crystals would react in time, or whether this interface could be grown. Other faces, endings or oxygen contents can give very different values."], "substrate": {"formula": "TiO2", "space_group": "P4_2/mnm", "lattice_lengths_A": [4.587, 4.587, 2.957], "face": "(101)", "cells_in_the_ending": 1, "outer_planes_before_relaxing": "O₂, Ti₂ at 0.8 Å, O₂ at 1.5 Å, O₂ at 2.5 Å", "on_the_relaxed_bare_face": "each element's outermost atom lies at a depth of 0.0 Å for O and 0.8 Å for Ti", "hse06_gap_eV": 3.37, "r2scan_rvv10_gap_without_spin_orbit_coupling_eV": 2.21, "spin_orbit_coupling_included": false, "bare_ionisation_energy_eV": 7.54, "bare_electron_affinity_eV": 4.16}, "film": {"formula": "NbRh3", "space_group": "Pm-3m", "lattice_lengths_A": [3.86, 3.86, 3.86], "face": "(111)", "cells_in_the_ending": 1, "outer_planes_before_relaxing": "NbRh₃, NbRh₃ at 2.2 Å", "on_the_relaxed_bare_face": "each element's outermost atom lies at a depth of 0.0 Å for Rh and 0.1 Å for Nb", "note": "The lattice lengths are the unstrained crystal's, and the bare levels the strained film's.", "bare_work_function_eV": 5.14}, "fit": "2 cells of NbRh₃(111) on 2 of TiO₂(101), with [10-1] along [10-1], in 50.1 Å² and 144 atoms; the film is strained by +0.0% and −2.9% in the plane and +1.1% along its normal", "values": {"electron_barrier_eV": 0.71, "hole_barrier_eV": 2.67, "work_of_separation_J_per_m2": 2.29, "shortest_distance_across_A": 1.96, "interface_dipole_eV": 0.27}, "standard_errors": {}, "definitions": {"electron_barrier_eV": "The substrate's conduction edge less the Fermi level.", "hole_barrier_eV": "The Fermi level less the substrate's valence edge.", "work_of_separation_J_per_m2": "The energy to part the interface into two relaxed slabs, with the film still strained.", "shortest_distance_across_A": "The shortest distance between an atom of the substrate and one of the film.", "interface_dipole_eV": "How far joining raises the film's levels against the substrate's, from where a common vacuum level puts them."}, "search": ["the learned potential PET-MAD, with D3's dispersion, relaxed 32 placings, and has a work of separation of 2.38 J/m² for this one", "TiO₂ ends, before relaxing and in one cell of its face, in O₂, Ti₂ at 0.8 Å, O₂ at 1.5 Å, O₂ at 2.5 Å", "NbRh₃ ends, before relaxing and in one cell of its face, in NbRh₃, NbRh₃ at 2.2 Å"], "other_endings": [], "bonding": "shortest distance across 1.96 Å (Nb–O, the film's atom first); contacts within 1.17 times their covalent radii and 0.7 Å of both atoms' shortest: Nb–O 4.0 per nm² at 1.96 Å, Rh–O 4.0 per nm² at 2.06 Å, Rh–Ti 8.0 per nm² at 2.68–3.16 Å", "structure": {"cell_A": [[0.0, 5.458, 0.0], [-9.175, 0.0, 0.0], [0.0, 0.0, 46.08]], "symbols": "O O Ti Ti O O O O Ti Ti O O O O Ti Ti O O O O Ti Ti O O O O Ti Ti O O O O Ti Ti O O O O Ti Ti O O O O Ti Ti O O O O Ti Ti O O O O Ti Ti O O O O Ti Ti O O O O Ti Ti O O O O Ti Ti O O O O Ti Ti O O O O Ti Ti O O O O Ti Ti O O Nb Rh Rh Rh Nb Rh Rh Rh Nb Rh Rh Rh Nb Rh Rh Rh Nb Rh Rh Rh Nb Rh Rh Rh Nb Rh Rh Rh Nb Rh Rh Rh Nb Rh Rh Rh Nb Rh Rh Rh Nb Rh Rh Rh Nb Rh Rh Rh", "substrate_atoms": 96, "positions_from_the_learned_potential_A": [[-3.26, 4.52, 7.07], [-3.63, 1.8, 7.07], [-4.36, 0.34, 7.88], [-2.52, 3.07, 7.88], [-1.39, 1.43, 8.52], [-0.9, 4.16, 8.52], [-3.22, 2.94, 9.55], [-3.66, 0.21, 9.55], [-4.69, 4.09, 10.23], [-2.19, 1.36, 10.23], [-1.38, 5.3, 11.02], [-0.91, 2.57, 11.02], [-3.18, 1.35, 11.99], [-3.7, 4.08, 11.99], [-4.59, 2.55, 12.76], [-2.29, 5.28, 12.76], [-1.4, 3.73, 13.51], [-0.9, 1.0, 13.51], [-3.19, 5.24, 14.48], [-3.69, 2.51, 14.48], [-4.59, 0.95, 15.24], [-2.29, 3.68, 15.24], [-1.4, 2.12, 16.0], [-0.9, 4.85, 16.0], [-3.19, 3.63, 16.97], [-3.69, 0.91, 16.97], [-4.59, 4.81, 17.73], [-2.29, 2.08, 17.73], [-1.4, 0.52, 18.48], [-0.9, 3.25, 18.48], [-3.19, 2.03, 19.46], [-3.69, 4.76, 19.46], [-4.59, 3.2, 20.21], [-2.29, 0.48, 20.21], [-1.41, 4.37, 21.0], [-0.9, 1.65, 21.01], [-3.19, 0.42, 21.97], [-3.69, 3.15, 21.98], [-4.54, 1.53, 22.69], [-2.32, 4.25, 22.7], [-1.4, 2.77, 23.5], [-0.89, 0.04, 23.41], [-3.16, 4.31, 24.48], [-3.71, 1.59, 24.45], [-4.55, 5.32, 25.23], [-2.36, 2.58, 25.3], [-1.31, 1.17, 25.81], [-0.94, 3.93, 25.9], [-7.84, 4.52, 7.07], [-8.21, 1.8, 7.07], [-8.95, 0.34, 7.88], [-7.11, 3.07, 7.88], [-5.98, 1.43, 8.52], [-5.49, 4.16, 8.52], [-7.81, 2.94, 9.55], [-8.25, 0.21, 9.55], [-0.11, 4.09, 10.23], [-6.77, 1.36, 10.23], [-5.97, 5.3, 11.02], [-5.5, 2.57, 11.02], [-7.77, 1.35, 11.99], [-8.28, 4.08, 11.99], [0.0, 2.55, 12.76], [-6.88, 5.28, 12.76], [-5.98, 3.73, 13.51], [-5.49, 1.0, 13.51], [-7.78, 5.24, 14.48], [-8.28, 2.51, 14.48], [0.0, 0.95, 15.24], [-6.88, 3.68, 15.24], [-5.98, 2.12, 16.0], [-5.49, 4.85, 16.0], [-7.78, 3.63, 16.97], [-8.28, 0.91, 16.97], [0.0, 4.81, 17.73], [-6.88, 2.08, 17.73], [-5.98, 0.52, 18.48], [-5.49, 3.25, 18.48], [-7.78, 2.03, 19.46], [-8.28, 4.76, 19.46], [0.0, 3.2, 20.21], [-6.88, 0.48, 20.21], [-5.98, 4.38, 21.01], [-5.47, 1.65, 20.99], [-7.77, 0.45, 21.97], [-8.28, 3.18, 21.97], [-0.02, 1.71, 22.7], [-6.89, 4.43, 22.68], [-6.0, 2.76, 23.41], [-5.48, 0.04, 23.5], [-7.79, 4.26, 24.44], [-8.27, 1.53, 24.47], [-0.06, 5.38, 25.01], [-6.82, 2.66, 25.01], [-5.92, 1.22, 25.91], [-5.59, 3.93, 25.81], [-8.85, 1.36, 38.91], [-6.58, 2.75, 39.01], [-8.85, 4.1, 39.01], [-6.58, 5.45, 39.01], [-7.32, 4.1, 36.88], [-0.43, 2.73, 36.77], [-7.31, 1.37, 36.78], [-0.43, 0.0, 36.77], [-1.17, 4.1, 34.54], [-8.05, 0.0, 34.54], [-1.17, 1.37, 34.54], [-8.05, 2.73, 34.54], [-8.8, 1.37, 32.35], [-6.51, 2.73, 32.32], [-8.8, 4.09, 32.32], [-6.51, 0.01, 32.31], [-7.26, 4.09, 30.02], [-0.39, 2.73, 30.08], [-7.26, 1.38, 30.1], [-0.37, 0.01, 30.08], [-1.12, 4.08, 27.85], [-7.96, 5.45, 27.92], [-5.66, 4.07, 27.86], [-7.98, 2.75, 27.92], [-4.27, 4.09, 38.91], [-1.99, 0.02, 39.01], [-4.27, 1.37, 39.01], [-1.99, 2.72, 39.01], [-2.73, 1.37, 36.88], [-5.02, 0.0, 36.77], [-2.72, 4.1, 36.78], [-5.02, 2.73, 36.77], [-5.76, 1.37, 34.54], [-3.47, 2.73, 34.54], [-5.76, 4.1, 34.54], [-3.47, 0.0, 34.54], [-4.21, 4.1, 32.35], [-1.92, 0.01, 32.31], [-4.21, 1.37, 32.32], [-1.92, 2.73, 32.31], [-2.68, 1.39, 30.0], [-4.97, 5.46, 30.07], [-2.68, 4.11, 30.1], [-4.96, 2.74, 30.11], [-5.69, 1.37, 27.85], [-3.38, 2.76, 27.85], [-1.09, 1.33, 27.85], [-3.41, 0.04, 27.86]], "relaxed_positions_A": [[-3.26, 4.52, 7.07], [-3.63, 1.8, 7.07], [-4.36, 0.34, 7.88], [-2.52, 3.07, 7.88], [-1.39, 1.43, 8.52], [-0.9, 4.16, 8.52], [-3.22, 2.94, 9.55], [-3.66, 0.21, 9.55], [-4.69, 4.09, 10.23], [-2.19, 1.36, 10.23], [-1.38, 5.3, 11.02], [-0.91, 2.57, 11.02], [-3.18, 1.35, 11.99], [-3.7, 4.08, 11.99], [-4.59, 2.55, 12.76], [-2.29, 5.28, 12.76], [-1.4, 3.73, 13.51], [-0.9, 1.0, 13.51], [-3.19, 5.24, 14.48], [-3.69, 2.51, 14.48], [-4.59, 0.95, 15.24], [-2.29, 3.68, 15.24], [-1.4, 2.12, 16.0], [-0.9, 4.85, 16.0], [-3.19, 3.63, 16.97], [-3.69, 0.91, 16.97], [-4.59, 4.81, 17.73], [-2.29, 2.08, 17.73], [-1.4, 0.52, 18.48], [-0.9, 3.25, 18.48], [-3.19, 2.03, 19.46], [-3.69, 4.76, 19.46], [-4.59, 3.2, 20.21], [-2.29, 0.48, 20.21], [-1.4, 4.38, 20.97], [-0.9, 1.66, 20.98], [-3.2, 0.43, 21.94], [-3.69, 3.16, 21.94], [-4.56, 1.54, 22.69], [-2.32, 4.25, 22.7], [-1.38, 2.79, 23.46], [-0.9, 0.06, 23.4], [-3.18, 4.31, 24.45], [-3.69, 1.59, 24.42], [-4.51, 5.38, 25.24], [-2.38, 2.62, 25.33], [-1.29, 1.21, 25.79], [-0.96, 3.95, 25.88], [-7.84, 4.52, 7.07], [-8.21, 1.8, 7.07], [-8.95, 0.34, 7.88], [-7.11, 3.07, 7.88], [-5.98, 1.43, 8.52], [-5.49, 4.16, 8.52], [-7.81, 2.94, 9.55], [-8.25, 0.21, 9.55], [-0.11, 4.09, 10.23], [-6.77, 1.36, 10.23], [-5.97, 5.3, 11.02], [-5.5, 2.57, 11.02], [-7.77, 1.35, 11.99], [-8.28, 4.08, 11.99], [0.0, 2.55, 12.76], [-6.88, 5.28, 12.76], [-5.98, 3.73, 13.51], [-5.49, 1.0, 13.51], [-7.78, 5.24, 14.48], [-8.28, 2.51, 14.48], [0.0, 0.95, 15.24], [-6.88, 3.68, 15.24], [-5.98, 2.12, 16.0], [-5.49, 4.85, 16.0], [-7.78, 3.63, 16.97], [-8.28, 0.91, 16.97], [0.0, 4.81, 17.73], [-6.88, 2.08, 17.73], [-5.98, 0.52, 18.48], [-5.49, 3.25, 18.48], [-7.78, 2.03, 19.46], [-8.28, 4.76, 19.46], [0.0, 3.2, 20.21], [-6.88, 0.48, 20.21], [-5.98, 4.39, 20.97], [-5.48, 1.66, 20.96], [-7.77, 0.45, 21.94], [-8.28, 3.18, 21.93], [-0.01, 1.71, 22.71], [-6.87, 4.42, 22.69], [-5.98, 2.78, 23.41], [-5.49, 0.06, 23.47], [-7.81, 4.27, 24.41], [-8.26, 1.54, 24.44], [-0.07, 5.41, 25.02], [-6.82, 2.7, 25.05], [-5.9, 1.24, 25.89], [-5.6, 3.98, 25.78], [-8.83, 1.33, 38.92], [-6.56, 2.71, 39.01], [-8.83, 4.06, 39.01], [-6.56, 5.41, 39.01], [-7.3, 4.06, 36.89], [-0.41, 2.7, 36.78], [-7.29, 1.33, 36.78], [-0.41, -0.03, 36.78], [-1.15, 4.06, 34.54], [-8.03, -0.03, 34.54], [-1.15, 1.33, 34.54], [-8.03, 2.7, 34.54], [-8.79, 1.33, 32.33], [-6.49, 2.7, 32.32], [-8.78, 4.06, 32.32], [-6.49, -0.03, 32.31], [-7.25, 4.05, 30.01], [-0.39, 2.7, 30.08], [-7.25, 1.34, 30.1], [-0.37, -0.03, 30.07], [-1.11, 4.06, 27.83], [-7.96, 5.41, 27.91], [-5.65, 4.04, 27.84], [-7.98, 2.71, 27.91], [-4.25, 4.06, 38.92], [-1.97, -0.02, 39.01], [-4.25, 1.33, 39.01], [-1.97, 2.68, 39.01], [-2.71, 1.34, 36.89], [-5.0, -0.03, 36.78], [-2.7, 4.06, 36.78], [-5.0, 2.7, 36.78], [-5.74, 1.33, 34.54], [-3.45, 2.7, 34.54], [-5.74, 4.06, 34.54], [-3.45, -0.03, 34.54], [-4.2, 4.07, 32.33], [-1.9, -0.03, 32.3], [-4.19, 1.33, 32.32], [-1.91, 2.7, 32.31], [-2.67, 1.35, 29.97], [-4.96, 5.43, 30.07], [-2.66, 4.07, 30.09], [-4.96, 2.69, 30.1], [-5.69, 1.34, 27.83], [-3.38, 2.72, 27.81], [-1.08, 1.31, 27.84], [-3.41, -0.01, 27.83]], "largest_force_eV_per_A": 0.063}, "run_times": ["structure search with the learned potential PET-MAD and D3 (144 atoms): 325 s on 16 vCPUs (AMD EPYC).", "r²SCAN+rVV10 potentials and edges of a bulk crystal in our DFT code (6 atoms): 4 s on 16 vCPUs (AMD EPYC).", "HSE06 band edges of a bulk crystal in our DFT code (6 atoms): 6 s on 16 vCPUs (AMD EPYC).", "r²SCAN+rVV10 relaxation of a slab in our DFT code, 3 runs (48 to 144 atoms): 55 to 669 s each on 16 vCPUs (Intel Xeon).", "r²SCAN+rVV10 single point of a slab in our DFT code, 3 runs (48 to 144 atoms): 82 to 530 s each on 16 vCPUs (AMD EPYC, Intel Xeon)."]}